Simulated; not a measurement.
{"formula": "Rb6PoO6", "space_group": "R-3", "property": "Bader charges", "method": {"name": "r²SCAN, with Bader's analysis of the density", "program": "our DFT code", "known_error": "In our tests on over 100 crystals, our DFT code's and VASP's mean charges of an element differed by 0.01 e in the median, and by about 0.3 e at most, in perchlorates, where our DFT code's match a calculation with all the electrons."}, "notes": ["A Bader charge is not an oxidation state: in a salt it's usually smaller, and in an alloy it also counts how the atoms share the space.", "Our own script averages the atoms' charges, and gives any maximum of the density on a bond between two like atoms of a non-metal or metalloid to those atoms.", "The values leave out spin–orbit coupling.", "The remaining notes are on the crystal's structure and ground state.", "Nearly all the compounds of Po from which the hull is built are copies of like elements' compounds, so a missing competing phase is likelier than usual."], "caution": "The crystal's structure or ground state is in some doubt; see the notes after the results.", "values": {"mean_charges_e": {"Rb": 0.81, "Po": 2.84, "O": -1.29}, "mean_basin_volumes_Å3": {"Rb": 26.5, "Po": 12.7, "O": 17.1}}, "structure": {"cell": {"a": 10.456, "c": 8.807}, "sites": [["Rb", "18f", 0.0458, 0.2551, 0.6644], ["Po", "3a", 0, 0, 0], ["O", "18f", 0.0331, 0.1778, 0.1379]], "relaxed_in": "r²SCAN", "starting_structure": "a guess, made by putting other elements into another crystal's structure, with its cell estimated from like compounds, by learned potentials and a fit to DFT's volumes"}, "ground_state": {"method": "r²SCAN", "program": "our DFT code", "energy_above_hull_meV_per_atom": 0, "magnetic_order": "none"}, "notes_on_the_results": {"notes": ["The remaining notes are on the crystal's structure and ground state.", "Spin–orbit coupling narrows the gap in r²SCAN little, if at all. In our tests on such compounds of Pb, Bi or Po, that gap was typically 20 to 30% narrower than HSE06's, which may itself be too wide."]}, "run_times": {"this_property": ["Our DFT code, r²SCAN single point with Bader charges (13 atoms, 160 k-points): 39 s on 4 vCPUs (Intel Xeon)."]}}